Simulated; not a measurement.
{"material": "Pca2₁ Bi₂WO₆(010) on F-43m GaAs(100)", "family": "junctions of semiconductors and insulators", "design": {"substrate": "GaAs", "film": "Bi2WO6", "fit": 1}, "method": "Our DFT code. r²SCAN+rVV10 with PAW at 480 eV and a dipole correction, on two stoichiometric slabs that meet at one interface, in vacuum. A metal's slab is about 12 Å thick, and another's about 18 to 22 Å, or less in the densest crystals. The learned potential PET-MAD, with D3, thins the strained film, relaxes each slab's far face, and searches the placings of a few stored endings. It moves a magnetic metal, and some other magnets, only as a whole, and those thin as a usual metal does. For up to three pairs of endings, DFT then relaxes up to 6 Å on each side of the interface, with the rest of the film rigid, and the same atoms of each slab alone. The values are those of the pair with the highest work of separation less the cost of its two cuts, which is the potential's less what the bare slabs gain in DFT. Band edges are the unstrained bulk crystals' in HSE06, plus spin–orbit shifts from r²SCAN in VASP where an element is as heavy as Cu (in a magnet, only with Se, Br, Te or I). They are lined up by the atoms' potentials in each slab's middle, and followed to the interface along any field there. Where a metal's carriers enter r²SCAN's own bands, they are read just behind the relaxed atoms. The crystals were relaxed once beforehand in VASP's r²SCAN+rVV10, and PET-MAD ranked their faces.", "check_against_measurements": {"summary": "The valence offsets were compared with published measurements on 103 pairs, whatever face was measured, and the conduction offsets on 40, many of them derived from measured gaps. They were 0.91 and 0.93 eV off (root mean square). Half of the valence offsets were within 0.38 eV, but 19 missed by over 1 eV, and the worst by 3.9 eV. Sorted afterwards, those with a face that is said to be made neutral by a partly filled plane, or with a warning of a field, did no better than predicting no change, and those with a gap of over 6 eV were about 1.2 eV off. The work and the dipole are unchecked. About a fifth of the library was added after this comparison: most of its magnets, ordered alloys and semimetals, every crystal of over 24 atoms, and those with Pr, Nd or a noble gas.", "properties": {"valence offset": {"bar": "missed, with a mean error in a change of 0.92 eV, against a bar of 0.35 and 1.76 for predicting no change", "least_change_taken_as_resolved": "0.95 eV"}, "conduction offset": {"bar": "missed, with a mean error in a change of 0.70 eV, against a bar of 0.35 and 1.42 for predicting no change", "least_change_taken_as_resolved": "0.95 eV"}}}, "known_limit": "Our DFT code often warns that a k-mesh, which is shifted off Γ, lacks the crystal's symmetry. For 107 bulk crystals with that warning, the HSE06 gaps were within 0.1 eV of VASP's. Its effect on the slabs is untested.", "no_result": "The band edges of bulk Bi₂WO₆ couldn't be calculated, so no DFT was run on the interface. The electrons did not reach self-consistency.", "run_times": ["structure search with the learned potential PET-MAD and D3 (104 atoms): 345 s on 16 vCPUs (AMD EPYC).", "r²SCAN+rVV10 potentials and edges of a bulk crystal in our DFT code, 2 runs (2 to 36 atoms): 9 to 12 s each on 16 vCPUs (AMD EPYC, Intel Xeon).", "HSE06 band edges of a bulk crystal in our DFT code (2 atoms): 11 s on 16 vCPUs (Intel Xeon).", "HSE06 band edges of a bulk crystal in our DFT code (36 atoms): 23 s on 60 vCPUs (AMD EPYC)."]}